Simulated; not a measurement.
{"property": "segregation of a dopant, solute or vacancy to a planar fault", "host": "GaP", "host_structure": "zinc-blende", "fault": "intrinsic stacking fault on (1 1 1)", "guest": "Ge on a site of Ga, at a charge of +1", "series": ["Guests on sites of Ga at the intrinsic stacking fault on (1 1 1) in zinc-blende GaP"], "definition": "A segregation energy is that of the cell with the guest at a site, less that with it at the reference, 12.2 Å from the fault's middle. A negative one means that the fault binds the guest. The cell has a uniform background of opposite charge, and no free carriers. The record is for this charge alone, which needn't be the stable one. The fault is polar: in r²SCAN an electron's potential energy steps by −0.003 eV across it, as the height rises towards the cation face. So a positive guest lies 0.003 eV higher anywhere above the fault, until free carriers screen the step. Its energies are shifted to count from the crystal on the other side, with the repeated cell's own field taken out. Every method takes r²SCAN's step, so they agree more than they otherwise would. ", "method": "r²SCAN in VASP 6.6.1, with plane waves and PAW, in a fixed periodic cell of 192 sites, in which the faults lie 25 Å apart and the guest 13.4 Å from its images. The learned potential PET-MAD, which knows no charge, relaxed 24 starts, with the guest or its neighbours pushed off each site. r²SCAN relaxed every atom, from each ideal site, shaken and without symmetry. It took the PAW files P, Ga and Ge_d, and our own optimiser moved the atoms. Any Bader charges are critic2's, on VASP's grid, and any moments are within the PAW spheres. The plane waves had a cutoff of 390 eV, with Gaussian smearing of 0.01 eV, and energies are taken to zero width. The k-mesh was 2×2×1, shifted off Γ. Each final structure was run with and without spin, unless it had closed shells and a gap of over 0.4 eV, and the lower state kept. HSE06 and PBEsol repeated the main sites as single points on r²SCAN's structures, at 390 and 390 eV. The structures were scaled by 1.001 for PBEsol, which brings the pure host to that functional's own volume. HSE06 began from r²SCAN's spin, at the one k-point (¼, ¼, ¼) and with a coarser grid for the orbitals, and its energies add r²SCAN's change from those to its own mesh and grid. There is no spin–orbit coupling, and no vibration or temperature. Neighbours are listed out to 2.89 Å, or to 1.22 times the nearest one's distance if that is more. The clean fault's and the perfect crystal's values are from smaller cells, with their own meshes and cutoffs. VASP's warning BRMIX is harmless where it comes from starting a charged cell with neutral atoms' densities.", "known_errors": "No segregation energy has been checked against a measurement. Wider or longer cells moved ten guests' energies by 0.003 eV (3%) on average, and at most by 0.019. A search with about three times the starts, and harder shakes, changed one of 32 cases drawn at random by over 0.01 eV: an interstitial H, by 0.08. None of those guests had a lone pair. Any checks and tests that are quoted were made in another program, our DFT code, on like cells. On 33 cases in semiconductors, the two programs' segregation energies differed on average by 0.005 eV (2%) in r²SCAN and 0.004 (2%) in HSE06, and at most by 0.04 of 1.5 eV.", "segregation_energy_on_the_site_nearest_the_fault's_middle_eV": {"r2SCAN": 0.001, "HSE06": 0.002, "PBEsol": 0.0}, "agreement": "Every method is within 0.01 of zero.", "lowest_site_near_the_fault": {"height_ang": 3.57, "segregation_energy_eV": {"r2SCAN": -0.004, "HSE06": -0.005, "PBEsol": -0.003}}, "sites": [{"height_ang": 0.4, "segregation_energy_eV": {"r2SCAN": 0.001, "HSE06": 0.002, "PBEsol": 0.0}, "r2SCAN": {"without_the_guest": {"stacking": "hexagonal", "neighbours_ang": "3 P at 2.369, 1 P at 2.377"}, "neighbours_ang": "3 P at 2.351, 1 P at 2.360", "move_off_the_site_ang": 0.0, "bader_charge_e": 0.7, "gap_on_a_mesh_that_misses_the_band_edges_eV": 1.76}}, {"height_ang": -2.78, "segregation_energy_eV": {"r2SCAN": 0.007, "HSE06": 0.011, "PBEsol": 0.005}, "r2SCAN": {"without_the_guest": {"stacking": "hexagonal", "neighbours_ang": "3 P at 2.369, 1 P at 2.377"}, "neighbours_ang": "3 P at 2.353, 1 P at 2.361", "move_off_the_site_ang": 0.0, "bader_charge_e": 0.7, "gap_on_a_mesh_that_misses_the_band_edges_eV": 1.87}}, {"height_ang": 3.57, "segregation_energy_eV": {"r2SCAN": -0.004, "HSE06": -0.005, "PBEsol": -0.003}, "r2SCAN": {"without_the_guest": {"stacking": "cubic", "neighbours_ang": "4 P at 2.368"}, "neighbours_ang": "4 P at 2.350", "move_off_the_site_ang": 0.0, "bader_charge_e": 0.7, "gap_on_a_mesh_that_misses_the_band_edges_eV": 1.81}}, {"height_ang": -5.94, "segregation_energy_eV": {"r2SCAN": 0.002}, "r2SCAN": {"without_the_guest": {"stacking": "cubic", "neighbours_ang": "4 P at 2.367"}, "neighbours_ang": "4 P at 2.351", "move_off_the_site_ang": 0.01, "bader_charge_e": 0.7, "gap_on_a_mesh_that_misses_the_band_edges_eV": 1.89}}, {"height_ang": 9.88, "segregation_energy_eV": {"r2SCAN": 0.003}, "r2SCAN": {"without_the_guest": {"stacking": "cubic", "neighbours_ang": "4 P at 2.367"}, "neighbours_ang": "4 P at 2.352", "move_off_the_site_ang": 0.0, "bader_charge_e": 0.7, "gap_on_a_mesh_that_misses_the_band_edges_eV": 1.84}}, {"height_ang": -12.25, "role": "the reference", "stands_at_eV": 0.0, "r2SCAN": {"without_the_guest": {"stacking": "cubic", "neighbours_ang": "4 P at 2.367"}, "neighbours_ang": "4 P at 2.352", "move_off_the_site_ang": 0.0, "bader_charge_e": 0.7, "gap_on_a_mesh_that_misses_the_band_edges_eV": 1.85}}], "clean_fault_r2SCAN": {"energy_mJ_per_m2": 45.1, "expansion_along_the_normal_ang": 0.031, "volume_for_each_site_ang3": 20.44}, "perfect_crystal_r2SCAN": {"space_group": "F-43m (216)", "unstrained_cell_to_which_the_indices_refer": {"a_ang": 5.466, "b_ang": 5.466, "c_ang": 5.466, "alpha": 90.0, "beta": 90.0, "gamma": 90.0}, "bulk_modulus_at_fixed_shape_and_sites_GPa": 91, "unstrained_gap_on_its_own_denser_mesh_eV": 1.9}, "structures_r2SCAN": {"about": "The atoms are those nearest the guest, in Å from it, with z along the fault's normal.", "cell_ang": [[11.596, -6.695, 0.0], [0.0, 13.39, 0.0], [0.0, 0.0, 25.28]], "at_a_height_of_0.4_ang": ["Ge 0.000 0.000 0.000", "P -1.918 -1.107 -0.790", "P 0.000 2.215 -0.790", "P 1.918 -1.107 -0.790", "P 0.000 0.000 2.360", "Ga 3.877 0.025 0.020", "Ga 1.917 -3.370 0.020", "Ga -1.960 3.345 0.020", "Ga 1.960 3.345 0.020", "Ga -1.917 -3.371 0.020", "Ga -3.877 0.025 0.020", "Ga -1.957 -1.129 3.166", "Ga 0.000 2.260 3.167", "Ga 1.957 -1.129 3.167", "Ga -1.925 -1.111 -3.202", "Ga 0.000 2.223 -3.202", "Ga 1.925 -1.111 -3.203", "P 0.000 0.000 -3.986"], "at_the_reference": ["Ge 0.000 0.000 0.000", "P -0.002 0.000 2.350", "P 1.919 1.109 -0.785", "P -0.001 -2.217 -0.785", "P -1.921 1.108 -0.785", "Ga 3.877 -0.024 0.017", "Ga 1.959 -3.346 0.017", "Ga 1.917 3.371 0.017", "Ga -1.961 -3.346 0.017", "Ga -3.879 -0.023 0.017", "Ga -1.920 3.370 0.017", "Ga 1.956 -1.130 3.155", "Ga 1.919 1.108 -3.186", "Ga 0.000 -2.216 -3.186", "Ga -0.002 2.261 3.155", "Ga -1.919 1.108 -3.186", "Ga -1.960 -1.130 3.155"]}, "run_times": ["r²SCAN relaxation of the perfect crystal, in VASP (2 atoms): 101 s on 16 vCPUs (AMD EPYC).", "r²SCAN relaxation of a fault, with single points of it and of the perfect crystal, in VASP, 2 runs (16 to 28 atoms): 379 to 705 s each on 32 vCPUs (AMD EPYC).", "a search of a guest's sites and forms on the learned potential PET-MAD (192 atoms): 65 s on 16 vCPUs (Intel Xeon).", "r²SCAN runs of the wide cell without a guest, in VASP, 2 runs (192 atoms): 547 to 2,044 s each on 32 vCPUs (AMD EPYC).", "r²SCAN relaxation and single point of a guest at one site, in VASP, 6 runs (192 atoms): 1,295 to 2,113 s each on 32 vCPUs (AMD EPYC).", "HSE06 single points on r²SCAN's structures, in VASP, 4 runs (192 atoms): 1,702 to 2,786 s each on 32 vCPUs (AMD EPYC, Intel Xeon).", "PBEsol search for the perfect crystal's volume, in VASP (2 atoms): 11 s on 16 vCPUs (AMD EPYC).", "PBEsol single points on r²SCAN's structures, in VASP, 4 runs (192 atoms): 226 to 317 s each on 32 vCPUs (AMD EPYC)."]}